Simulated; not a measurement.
{"title": "Y dissolved in Ta₅N₆", "series": ["Guests in Ta₅N₆, between the sites", "Guests in Ta₅N₆, on the Ta site", "Y in conducting nitrides, between the sites", "Y in conducting nitrides, on a metal's site"], "method": "Plane-wave PAW DFT in our DFT code, in a neutral periodic cell of the ideal crystal, of fixed size, at 0 K, with no zero-point energy or spin–orbit coupling. The learned potentials PET-MAD-S 1.6 and PET-OMat-S 1.0 proposed starting structures, and give none of the values. r²SCAN relaxed them with quicker settings: a 2×2×1 k-mesh, a smearing of 0.2 eV, coarser grids, larger cores for a host's late metals, and plane waves that fade out around 390 eV. r²SCAN's energies are single points at those structures, on a 7×7×3 mesh (interpolated from a coarser one) with that cutoff at 510 eV and a search for lower electronic and magnetic states, and are extrapolated from a smearing of 0.1 eV to none. PBEsol, RPBE and optB86b-vdW gave single points on the coarse mesh, with spin only where r²SCAN has moments and with those structures stretched to each one's own lattice, and take r²SCAN's correction for the mesh. Tantalum has 13 valence electrons.", "definitions": "A solution energy is that of putting one guest atom in the crystal, and is positive where that costs energy. The guest comes from hexagonal close-packed Y. A removed host atom joins its own pure element (body-centred cubic Ta; N₂ gas), so energies for different sites aren't for one equilibrium. A relaxation volume is by how much the defect would swell the crystal at a fixed shape (which the bulk modulus also assumes), from the cell's pressure. The strain energy is roughly what that swelling would take off the solution energy, and hasn't been taken off.", "known_errors": "These solution energies haven't been checked against measurements. In tests, a final mesh 1.6 times as dense moved 9 solution energies by 0.03 eV on average (0.9% of their size, and 0.06 eV at most). Cells of twice the size moved 15 solution energies by 0.05 eV on average (1.4% of their size, and 0.19 eV at most). VASP in our DFT code's place moved 9 solution energies by 0.01 eV on average (0.3% of their size, and 0.03 eV at most).", "host": {"name": "Ta₅N₆", "structure": "Nb₅N₆ type, with ordered metal vacancies", "space_group": "P6_3/mcm (193)", "r²SCAN lattice constants, Å": [5.186, 5.186, 10.42], "r²SCAN bulk modulus, GPa": 306, "supercell": "176 sites, at least 10.37 Å from their images", "formation energy, eV per atom": {"r²SCAN": -1.3, "PBEsol": -1.31, "RPBE": -0.93, "optB86b-vdW": -1.3}, "r²SCAN mean Bader charges, e": {"Ta": 2.05, "N": -1.71}}, "sites": {"on the Ta site": {"solution energy, eV": {"against pure Ta": {"r²SCAN": -1.4, "PBEsol": -1.09, "RPBE": -1.26, "optB86b-vdW": -1.26}}, "agreement": "r²SCAN, PBEsol, RPBE and optB86b-vdW put it from -1.40 to -1.09 eV, a spread of 22% of r²SCAN's value.", "in r²SCAN": {"guest's nearest atoms' distances, Å": {"N": [2.24, 2.24, 2.24, 2.24, 2.24, 2.24]}, "guest's Bader charge, e": 1.92, "guest's Bader volume, Å³": 10.9, "guest's moment, μB": 0.0, "relaxation volume, Å³": 7.2, "those distances in the perfect crystal, Å": {"N": [2.13, 2.13, 2.13, 2.13, 2.13, 2.13]}, "guest's distance from the site, Å": 0.0, "largest move of a host atom, Å": 0.12, "strain energy of the fixed cell, eV": 0.03, "atoms around the guest (x y z from it, Å)": "N 0.82 -1.59 -1.34; N -1.79 0.08 -1.34; N 0.97 1.51 -1.34; N -0.83 -1.59 1.34; N 1.79 0.08 1.34; N -0.97 1.51 1.34; Ta 2.62 1.51 0.00; Ta 0.00 -3.02 0.00; Ta -2.62 1.51 0.00; Ta 1.76 -0.05 -2.63; Ta -0.92 -1.50 -2.63; Ta -0.84 1.55 -2.63; Ta 0.92 -1.50 2.63; Ta -1.76 -0.05 2.63; Ta 0.83 1.55 2.63", "each Wyckoff site's energy over the lowest, with the quicker settings, eV": [["4d", 0.0], ["6g", 1.24]]}}, "added, as an interstitial": {"solution energy, eV": {"r²SCAN": -0.05, "PBEsol": -0.27, "RPBE": 0.3, "optB86b-vdW": -0.35}, "agreement": "r²SCAN, PBEsol, RPBE and optB86b-vdW put it from -0.35 to 0.30 eV, a spread of 1300% of r²SCAN's value, and differ on its sign.", "in r²SCAN": {"form": "The guest lies off the sites, 2.17 Å from the nearest.", "guest's nearest atoms' distances, Å": {"N": [2.27, 2.27, 2.27, 2.27, 2.27, 2.27]}, "guest's Bader charge, e": 1.86, "guest's Bader volume, Å³": 10.9, "guest's moment, μB": 0.0, "relaxation volume, Å³": 13.7, "atoms around the guest (x y z from it, Å)": "N -0.92 -1.60 1.32; N 0.92 -1.59 -1.32; N 0.92 1.60 -1.32; N -0.92 1.60 1.32; N -1.84 0.00 -1.32; N 1.85 0.00 1.32; Ta -0.85 -1.47 -2.68; Ta -1.70 0.00 2.69; Ta 0.85 -1.47 2.69; Ta 0.00 -3.18 0.00; Ta 0.85 1.47 2.68; Ta 1.70 0.00 -2.69; Ta -2.75 1.59 0.00; Ta 2.76 -1.58 0.00; Ta -0.85 1.48 -2.69; Ta -2.76 -1.59 0.00; Ta 0.00 3.18 0.00; Ta 2.75 1.60 0.00", "strain energy of the fixed cell, eV": 0.09}}}, "notes_on_the_results": {"doubts": ["In r²SCAN this ideal crystal would gain by forming vacancies at any chemical potentials, so a real one probably differs from it, and nothing is given for an equilibrium."]}, "run_times": ["r²SCAN relaxation of the perfect supercell, in our DFT code (176 atoms): 78 s on 16 vCPUs (AMD EPYC).", "r²SCAN single points at the full cutoff, on the fine mesh with a search for lower electronic states, and on the coarse mesh, in our DFT code (176 atoms): 936 s on 32 vCPUs (Intel Xeon).", "single points in PBEsol, RPBE, optB86b-vdW, in our DFT code (176 atoms): 136 s on 8 vCPUs (AMD EPYC).", "relaxations of a reference crystal or molecule in each functional, in our DFT code, 8 runs (1 to 22 atoms): 5 to 45 s each on 8 vCPUs (AMD EPYC).", "a search for single sites' forms with the learned potential PET-MAD-S 1.6, which only proposes structures (176 atoms): 211 s on 4 vCPUs (AMD EPYC).", "r²SCAN relaxations of one site, in our DFT code (176 atoms): 229 s on 8 vCPUs (AMD EPYC 9755).", "r²SCAN single points at the full cutoff, on the fine mesh with a search for lower electronic states, and on the coarse mesh, in our DFT code, 3 runs (176 to 177 atoms): 41 to 56 s each on one H100.", "single points in PBEsol, RPBE, optB86b-vdW, in our DFT code, 2 runs (176 to 177 atoms): 14 to 17 s each on one H100.", "a search for forms and paths with the learned potential PET-MAD-S 1.6, which only proposes structures (177 atoms): 8,566 s on 8 vCPUs (Intel Xeon).", "a stretch of the search for the lowest path, which is many r²SCAN relaxations and elastic bands, in our DFT code, 2 runs (177 atoms): 310 to 415 s each on one H100.", "a search for forms and paths with the learned potential PET-OMat-S 1.0, which only proposes structures (177 atoms): 4,396 s on 8 vCPUs (AMD EPYC)."]}